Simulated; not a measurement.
{"reaction": "HfCl4 + SiH2Cl2 → Hf(SiHCl2)Cl3 + HCl", "what": "Silylation in the gas: the SiHCl2 of SiH2Cl2 takes the place of Cl on Hf, and that leaves with its H.", "about": "One reaction of two uncharged molecules in the gas. The first is a precursor for atomic layer or chemical vapour deposition, a fragment of one or the product of its earlier exchanges, and the other a co-reactant, etchant, by-product or radical that it may meet. Such reactions run where doses overlap, and are only analogues of those on a surface. The reaction was listed by rule, so the same pair may react faster in another way, and its molecules may never have been made. Each is taken as a monomer, though some, such as BH3 and many of Al's, dimerise. Formulas show which atoms are joined, and no multiple bonds.", "method": {"program": "PySCF 2.15.1, in Gaussian basis sets with density fitting. Elements beyond Kr have scalar-relativistic core potentials, and lighter ones no relativity.", "search": "The learned potential OrbMol-v2 searched each molecule's shapes, conformers and spins. It sought the path from random guesses with the bonds half made, and by drawing the free molecules together, and followed each saddle down on both sides. Isomers of one complex are taken to interconvert freely.", "structures": "The lowest few forms of each molecule and the lowest path's saddles were relaxed in ωB97X-D3(BJ), in def2-TZVP with def2-SVP on C and H. So were that path's intermediates, and the reactants' complex and the deepest one where the potential binds them by over 34 kJ/mol, in one whole spin. That functional also gave the harmonic vibrations (by finite differences), the dipoles, the Mayer bond orders and the Hirshfeld charges, whose free atoms are spherical, spin-restricted Hartree–Fock ones.", "energies": "Single points on those structures in def2-TZVPD, with no counterpoise correction. ωB97M-V is the main method, and each molecule has the spin that is lowest in it. Open shells are unrestricted, and so is a singlet saddle, pair's complex or molecule with a partly filled d shell, where ωB97X-D3(BJ) finds that lower. Those states were tested for stability only in that functional, from which the others start. The d⁰ molecules of Cr, Ru and Os were tested too, unless a doubt says otherwise, but are taken as open shells only where all four functionals prefer that by 8 kJ/mol or more, since exact exchange favours it. Other singlet molecules are restricted and untested. r²SCAN has no exact exchange, and usually puts barriers too low. Spin–orbit coupling is left out, but for the levels of free O, OH and halogen atoms, which are from separate first-order PBE0 runs in our DFT code.", "CCSD(T)": "On restricted Hartree–Fock orbitals with a frozen core, in def2-TZVPP, plus MP2's change on going to def2-QZVPP. It isn't extrapolated to a complete basis. Transition metals' outer s and p shells, and the d shells of Ga to Br and In to I, are correlated in these valence bases with no counterpoise correction, which overbinds their saddles and complexes (by up to 26 kJ/mol, or 39%, in a few tests in MP2).", "thermal_terms": "Ideal gases at 1 bar, of rigid rotors with unscaled harmonic vibrations, each in one conformer. The entropy of modes under about 100 cm⁻¹ is damped by Grimme's formula. All the methods share these terms.", "rates": "Transition-state theory from the free reactants over each saddle, with Eckart's tunnelling. That is in series with their meeting, as hard spheres 5 Å across, and with the products' parting, by detailed balance with such a meeting (or for a single product, with its falling apart at kT/h). They're forward rates, in the limit of high pressure, with any complex in a steady state. An error of 10 kJ/mol changes one eightfold at 300 °C. The shared entropies' error can be tenfold too, and isn't in the spread."}, "known_errors": ["Against measurements on small molecules, ωB97M-V missed three of our five marks. Its reaction enthalpies are off by 7 kJ/mol on average (8%) in 27 cases with no transition metal, which passed, and by 20 (24%) in 14 with one, which missed. Its 16 rates of abstraction are off threefold on average, which passed. Its 12 other rates are off twentyfold, and their changes between like cases by 106%, which missed. The worst are its only two of transition metals: Ti(NMe2)4 with NH3 is ten million times too slow, for no known reason, and Fe(CO)4 with H2, which changes spin, 20,000 times too fast. Its 20 activation energies are off by 7 kJ/mol (42%), which missed. In that order CCSD(T), which lacks that Ti case, is off by 6%, 16%, elevenfold, eightfold and 21%. Four more cases have no calculated rate. Nearly all the rates are of silanes and germanes, and none is of Mo, W, Ru, Rh or Ir, nor of an exchange between centres, a silylation, an addition to an oxo or a transfer of O.", "In 47 random cases with a rate, most of them small, a separate search from other random starts gave one over ten times higher in 1 (2%), by 300,000 times, and over ten times lower in 2.", "DFT refines only the potential's lowest saddle for a stage, unless that fails. "], "molecules": {"HfCl4": {"spin": "singlet", "reacting_bonds": ["Hf–Cl 2.31 Å, order 1.17"], "charges_e": ["Hf +0.66"], "dipole_D": 0.0, "symmetry_number": 12}, "SiH2Cl2": {"spin": "singlet", "reacting_bonds": ["H–Si 1.47 Å, order 0.94"], "dipole_D": 1.23, "symmetry_number": 2}, "Hf(SiHCl2)Cl3": {"spin": "singlet", "reacting_bonds": ["Hf–Si 2.65 Å, order 0.78"], "charges_e": ["Hf +0.53"], "dipole_D": 1.98, "symmetry_number": 1}, "HCl": {"spin": "singlet", "reacting_bonds": ["H–Cl 1.28 Å, order 0.99"], "dipole_D": 1.26, "symmetry_number": 1}}, "reaction_enthalpy_at_298_K_kJ_mol": {"ωB97M-V": 194.0, "PW6B95-D3(BJ)": 187.3, "PBE0-D3(BJ)": 185.5, "r²SCAN-D4": 197.8, "CCSD(T)": 195.9, "range": "12.3 kJ/mol, 6% of their mean size", "signs": "agree"}, "of_which_zero_point_kJ_mol": -6.8, "reaction_entropy_at_298_K_J_mol_K": 1.3, "ωB97M-V_reaction_free_energy_at_1_bar_kJ_mol": {"100 °C": 194.1, "200 °C": 194.7, "300 °C": 195.2, "400 °C": 195.8}, "paths": [{"whole_spin": "singlet", "tries": 192, "path": "The lowest found. A lower one may exist.", "stages": [{"saddle_between": "the reactants' complex and the products' complex, by descents in DFT", "imaginary_mode_cm-1": "380i", "enthalpy_over_the_free_reactants_at_298_K_kJ_mol": {"ωB97M-V": 193.9, "PW6B95-D3(BJ)": 180.2, "PBE0-D3(BJ)": 174.5, "r²SCAN-D4": 181.7, "CCSD(T)": 197.1, "range": "22.6 kJ/mol, 12% of their mean size", "signs": "agree"}, "of_which_zero_point_kJ_mol": -4.6, "entropy_at_298_K_J_mol_K": -158.8, "parting": ["Hf–Cl 2.65 Å, order 0.48", "H–Si 2.05 Å, order 0.20"], "forming": ["Hf–Si 2.77 Å, order 0.54", "H–Cl 1.40 Å, order 0.64"], "other_bonds_between_the_two": ["Hf–Cl 2.72 Å, order 0.37"], "charge_on_the_first_reactants_atoms_e": -0.07, "structure_Å": "Hf 0.00 0.00 0.00; Cl -1.19 1.74 1.60; Cl -1.69 0.11 -1.61; Cl 1.32 -1.86 -0.49; Cl 1.58 1.65 -0.43; Cl -0.51 -0.64 4.38; Si 0.18 -1.13 2.52; H 1.02 -2.33 2.70; H -0.25 0.84 2.12; Cl -1.54 -1.77 1.39"}], "lowest_complexes_found": [{"what": "the products' complex", "enthalpy_over_the_free_reactants_at_298_K_kJ_mol": {"ωB97M-V": 160.3, "PW6B95-D3(BJ)": 153.4, "PBE0-D3(BJ)": 152.4, "r²SCAN-D4": 166.1, "range": "13.7 kJ/mol, 9% of their mean size", "signs": "agree"}, "entropy_at_298_K_J_mol_K": -143.3, "parting": ["Hf–Cl 2.79 Å, order 0.34", "H–Si 2.83 Å, order 0.00"], "forming": ["Hf–Si 2.67 Å, order 0.73", "H–Cl 1.30 Å, order 0.88"], "other_bonds_between_the_two": ["Hf–Cl 2.71 Å, order 0.38"], "charge_on_the_first_reactants_atoms_e": -0.08}]}], "rates": {"°C": [100, 200, 300, 400], "log10_rate_constant_cm3_per_molecule_and_s": {"ωB97M-V": [-41.9, -36.0, -32.2, -29.5], "PW6B95-D3(BJ)": [-40.0, -34.6, -31.0, -28.4], "PBE0-D3(BJ)": [-39.2, -33.9, -30.4, -28.0], "r²SCAN-D4": [-40.2, -34.7, -31.1, -28.5], "CCSD(T)": [-42.3, -36.4, -32.5, -29.7], "range": [3.1, 2.5, 2.1, 1.7]}, "ωB97M-V_log10_chance_per_collision": [-32.3, -26.5, -22.7, -20.0], "ωB97M-V_limited_at_300_°C_by": "a saddle", "ωB97M-V_tunnelling_factor_at_the_highest_saddle": [1.1, 1.0, 1.0, 1.0]}, "notes_on_the_results": {"doubts": ["In the product an atom bridges the metal and a Si (Si–Cl 2.19 Å, order 0.85), which its formula doesn't show."]}, "run_times": ["search over shapes, conformers and spins, with the learned potential OrbMol-v2, 4 runs (2 to 8 atoms): 10 to 28 s each on 4 vCPUs (AMD EPYC, Intel Xeon).", "ωB97X-D3(BJ) relaxations and vibrations, and single points in four functionals, in PySCF, 2 runs (5 to 8 atoms): 181 to 940 s each on 8 vCPUs (AMD EPYC).", "ωB97X-D3(BJ) relaxations and vibrations, and single points in four functionals, in PySCF, 2 runs (2 to 5 atoms): 8 to 66 s each on 4 vCPUs (AMD EPYC).", "search for a reaction's path, with the learned potential OrbMol-v2, 2 runs (10 atoms): 220 to 411 s each on 16 vCPUs (AMD EPYC).", "ωB97X-D3(BJ) saddle search and vibrations, and single points in four functionals, in PySCF (10 atoms): 2,462 s on 16 vCPUs (Intel Xeon).", "ωB97X-D3(BJ) relaxation of a complex, its vibrations, and single points in four functionals, in PySCF (10 atoms): 687 s on 16 vCPUs (AMD EPYC).", "CCSD(T) in a triple-zeta basis, and MP2 in that and a quadruple-zeta one, in PySCF, 2 runs (8 to 10 atoms): 1,155 to 2,924 s each on 16 vCPUs (AMD EPYC).", "CCSD(T) in a triple-zeta basis, and MP2 in that and a quadruple-zeta one, in PySCF (5 atoms): 256 s on 8 vCPUs (AMD EPYC).", "CCSD(T) in a triple-zeta basis, and MP2 in that and a quadruple-zeta one, in PySCF, 2 runs (2 to 5 atoms): 4 to 63 s each on 4 vCPUs (AMD EPYC)."]}